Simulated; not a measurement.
{"series": "Fe in place of Mo at the dislocations of Mo", "what_changes": "the dislocation", "about": "These values are gathered from the members' own records, and the series may have further members that aren't given here. A pair of members is compared in the methods that have both. The methods disagree on it if two put it in opposite orders, each by more than any stated margin, and it's otherwise too close to tell if one is within that margin. Signs are counted likewise. A percentage is null where the mean size is within the margin. Agreement between methods doesn't show that they're right.", "quantities": [{"quantity": "the binding energy at the best place found, in eV (positive for attraction)", "methods_and_checks": ["Plane-wave PAW DFT, on periodic arrays of dislocations 1 to 4 nm apart. PBEsol relaxed the structures, or RPBE those of Fe, Co and Ni, and the other methods are single points. This kind of calculation narrowly missed its check against measurements. r²SCAN gave 9 of 13 bindings within a factor of 1.5 (median error 18%), while H in Al, N in Fe, O in Ta and Ag in Al were 36 to 70% too weak. Differences between like cases had 13 of 16 signs right, but a median error of 53%, where 50% was allowed. That covers only the hosts Al, Fe, Ni, Cu, Ag, Ta and W."], "members": [{"member": "1/2⟨111⟩ edge dislocation", "note": "Its record lists doubts.", "PBEsol": 1.14, "r²SCAN": 0.79, "RPBE": 0.88}, {"member": "1/2⟨111⟩ screw dislocation", "PBEsol": 0.48, "r²SCAN": 0.4, "RPBE": 0.42}, {"member": "1/2⟨111⟩ 71° mixed dislocation", "PBEsol": 1.04, "r²SCAN": 0.73, "RPBE": 0.82}, {"member": "⟨100⟩ edge dislocation", "note": "Its record lists doubts.", "PBEsol": 1.71, "r²SCAN": 1.2, "RPBE": 1.34}], "agreement": {"margin": 0.03, "all methods": {"on_each_member's_sign": {"agree": 4, "disagree": 0}, "on_each_pair's_order": {"agree": 6, "disagree": 0}}, "r²SCAN against PBEsol": {"on_each_member's_sign": {"agree": 4, "disagree": 0}, "on_each_pair's_order": {"agree": 6, "disagree": 0}, "mean_difference": -0.312, "mean_absolute_difference_as_percent_of_the_mean_size": 28.6, "mean_absolute_difference_in_changes_between_members_as_percent_of_their_mean_size": 35.1}, "RPBE against PBEsol": {"on_each_member's_sign": {"agree": 4, "disagree": 0}, "on_each_pair's_order": {"agree": 6, "disagree": 0}, "mean_difference": -0.227, "mean_absolute_difference_as_percent_of_the_mean_size": 20.8, "mean_absolute_difference_in_changes_between_members_as_percent_of_their_mean_size": 25.6}}}]}